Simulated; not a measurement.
{"film": "amorphous In–Zn oxide (In:Zn = 1:2)", "defect": "one H in an oxygen vacancy", "series": "Single H atoms in oxygen vacancies in amorphous In–Zn oxide (In:Zn = 1:2), from site to site", "method": "Plane-wave PAW DFT in our DFT code, at the one k-point (¼, ¼, ¼) and at the film's own fixed lattice. r²SCAN found the structures, with the middle of a smooth cutoff at 330 eV in the searches and then at 540 eV. HSE06, DD-PBE0 and HISS are single points at those structures, at 510 eV. DD-PBE0 has 1/ε∞ = 0.249 of exact exchange, by the film's calculated ε∞, and HISS is a double range-separated hybrid. An even number of electrons was relaxed without spin, and then tested for a lower magnetic state in r²SCAN, but in the hybrids only at saddles with a narrow gap. \"HSE06, relaxed\" is no single point, but has each structure converged again in HSE06. At each charge DFT relaxed starting structures about the site, and for a full shell that stayed there a learned potential proposed more. The lowest form at the site was taken, which needn't be the lowest in the cell. Where hops were searched, it then settled, step by step, into any lower minimum that it reaches with its electrons kept, either over less than 0.2 eV or, if that minimum is no hop away, by a way no higher than its lowest hop. Values are for the settled form unless they say otherwise. Only forms with the H on metal were searched, and a hydroxyl beside trapped electrons may lie lower. Further electrons count as the defect's if a metal within 4.2 Å of the H has a good share of them, so their trap may be a new bond beside it. Some starts at −1 moved metals or an O by 1 to 3 Å to make room for one, and how fast such a form arises is unknown. The learned potential followed up only the first round of those starts, and only where that gave a new or lower form. A hop moves an O or H by over 1.5 Å to another site, or changes what an H is bonded to. It keeps any trapped electrons at every minimum and saddle on its way, and in r²SCAN has a barrier back of at least 0.15 eV. Its barrier is r²SCAN's highest saddle over the start, with no zero-point energy or correction for images. Where it has several, those within 0.1 eV of that one were tested too, and some lower ones, as where its prefactor is large. Its rate adds the waiting time over any of them that lengthens the wait by a quarter or more in some method. An untested one may still be the slowest. A rate is along that one way, and counts no time in any minimum but the start. A hop's end may fall further. A single hop may be undone, so these aren't the activation energies of diffusion. Climbing-image nudged elastic bands (NEBs) ran towards the likeliest neighbouring minima. A saddle was sought at each hump, and any that converged was relaxed down both sides, until saddles, or NEBs with no hump, joined the two ends, or a few rounds had run. The lowest hops found are given, with each sort of end in turn. Rates are from harmonic transition-state theory with quantum modes and no thermal expansion, times Skodje and Truhlar's tunnelling factor for a parabolic barrier. A prefactor is one saddle's rate divided by exp(−barrier/kT), so it includes the zero-point energy, which the barrier leaves out. Every method's rate has r²SCAN's prefactor, in which any other mode within 15 cm⁻¹ of zero counts as 15. The modes are the whole cell's, at the lower cutoff. Structures and charges are r²SCAN's. In, Ga and Zn count as bonded to O within 2.65, 2.35 and 2.5 Å, and to H within 2.45, 2.2 and 2.25. A bond to O is broken or made if it passes that by 0.15 Å on both sides. Coordinates are in Å from the O, the vacant site, the H or the middle of two H.", "film's_making": "The film is modelled by 7 cubic, periodic and stoichiometric cells of 156 atoms, with no surface and no hydrogen of their own. A learned potential cooled each from a melt, at 10 K/ps from 1,900 to 700 K, at no pressure. 1 more of this film's cells was dropped for beginning to crystallise. r²SCAN relaxed the cells to zero pressure, though a cube keeps a shear stress of about 1 GPa, and aged them: it put a vacancy (neutral, and +2) or a proton at each O, or a hydride beside each metal atom, relaxed, undid that and relaxed again, and kept any form that was over 0.04 eV lower with no O–O or metal–metal bond. A wider search can still find lower ones. A sputtered or ALD film isn't made so, and its structure may differ.", "known_errors": "At 34 sites r²SCAN's search was repeated with twice the effort and another seed. Of their 50 lowest barriers, 37 stayed within 0.05 eV. The rest moved by a median of 24%, and three several-fold, mostly as the defect began in another form. At the full cutoff and with opposite finite differences, 12 hops' r²SCAN prefactors moved by 0.08 of a decade (root mean square; 20%), but the harmonic approximation itself wasn't tested. Converged again in cells eight times as large, in r²SCAN at the lower cutoff, 61 barriers moved by 0.10 eV (root mean square; 12% of their mean), and most where the defect rearranges the film widely. Nine more had saddles whose filled level lay over r²SCAN's conduction edge or within 0.3 eV of it, and at least four of those ionised. Even with their electrons kept at the defect, the nine fell by 25% on average (17% in HSE06 at those structures), and two by over 75%. At the same structures, 31 r²SCAN barriers differed in VASP by 0.05 eV (root mean square; 6%). Against the RPA at the same structures, 36 barriers of defects with H were on average 12% lower in r²SCAN, and 7 to 8% in HSE06 and DD-PBE0, while HISS's scattered by 12%. For 24 of bare vacancies, the root mean square difference was 5% in HSE06 and DD-PBE0, 10% in r²SCAN and 14% in HISS.", "lab_check": "We found no measured barrier or rate that is known to be this defect's, so these values are unchecked. Models of films' anneals and transistors' drift that were built on like calculations have missed their tests against measurements.", "cell": {"atoms": "In24 Zn48 O84", "side_Å": 12.48, "film's_density_g/cm³": 6.17}, "site": "cell 4, site 102 (Zn5), an O that was chosen at random, apart from its cell's others", "charges": [{"charge": "+1", "start": {"vacant_O_site_in_the_perfect_film": {"its_metals_(and_how_many_O_each_has)": "Zn at 1.93 Å (3 O), Zn at 2.07 Å (4 O), Zn at 2.07 Å (4 O), Zn at 2.15 Å (4 O), Zn at 2.16 Å (4 O)", "Bader_charge_e": -1.29, "electron's_potential_energy_over_the_mean_at_O_eV": -0.53}, "hydrogen_is": "H on metal", "hydrogen": [{"nearest_O_Å": 2.5, "its_metals": "Zn at 1.66 Å (4 O), Zn at 1.67 Å (3 O)", "Bader_charge_e": -0.44}]}, "search": "74 relaxations at neighbouring places, 55 NEBs and 60 saddles", "ionising": "It can give electrons to the conduction band, as it becomes a hydroxyl. In r²SCAN the lowest such way found has its top 1.52 eV over the start. That is only an upper bound, and has no rate, since the band lies well over its true edge at this k-point.", "hops": [{"hop": "H moves among the metals", "saddles_on_the_way": 3, "H_moves_Å": [2.52], "film's_change": {"furthest_move": "O by 0.98 Å", "move_over_0.5_Å": "4 O, 1 Zn and 1 In", "bonds_broken": "2 In–O and 3 Zn–O", "bonds_made": "2 In–O and 3 Zn–O"}, "saddle": {"its_unstable_mode_moves_most": "H", "hydrogen": [{"nearest_O_Å": 2.192, "its_metals": "Zn at 1.55 Å (3 O), Zn at 1.58 Å (3 O)", "Bader_charge_e": -0.4}], "atoms_within_3.5_Å_of_the_moving_H_xyz": "H 0.00 0.00 0.00; Zn -0.33 0.09 -1.51; Zn 0.82 0.49 1.26; O 0.33 -1.42 1.63; O -0.41 2.02 -1.28; O -1.06 -1.76 -1.46; Zn 2.48 -1.48 0.32; Zn -0.19 -2.91 0.12; O 2.75 0.34 0.98; O 0.51 2.29 1.79; O -2.81 -0.40 1.16; Zn -1.46 -1.21 2.50; O 0.41 -0.20 -3.27; In -2.80 -1.82 -0.35; O 1.54 -2.96 -0.65; Zn -3.11 1.37 0.44", "imaginary_wavenumber_cm⁻¹": 516}, "end": {"hydrogen_is": "H on metal", "hydrogen": [{"nearest_O_Å": 2.353, "its_metals": "Zn at 1.68 Å (3 O), Zn at 1.71 Å (3 O)", "Bader_charge_e": -0.39}]}, "end_over_the_start_eV": {"r²SCAN": 0.76, "HSE06": 0.69, "DD-PBE0": 0.7, "HISS": 0.55, "HSE06, relaxed": 0.71}, "barrier_eV": {"r²SCAN": 0.97, "HSE06": 0.89, "DD-PBE0": 0.9, "HISS": 0.69, "HSE06, relaxed": 0.91}, "barrier's_range_across_methods": {"eV": 0.28, "percent_of_their_mean": 32}, "zero-point_change_eV": 0.08, "rates": {"100 °C": {"prefactor_THz": 0.06, "log10_of_the_rate_per_second": {"r²SCAN": -2.3, "HSE06": -1.2, "DD-PBE0": -1.3, "HISS": 1.4, "HSE06, relaxed": -1.5}, "range_in_decades": 3.7, "H's_rate_over_D's": 1.3}, "250 °C": {"prefactor_THz": 0.09, "log10_of_the_rate_per_second": {"r²SCAN": 1.6, "HSE06": 2.4, "DD-PBE0": 2.3, "HISS": 4.3, "HSE06, relaxed": 2.2}, "range_in_decades": 2.7, "H's_rate_over_D's": 1.3}, "400 °C": {"prefactor_THz": 0.11, "log10_of_the_rate_per_second": {"r²SCAN": 3.8, "HSE06": 4.4, "DD-PBE0": 4.3, "HISS": 5.9, "HSE06, relaxed": 4.3}, "range_in_decades": 2.1, "H's_rate_over_D's": 1.3}}}, {"hop": "from H on metal to a hydroxyl", "saddles_on_the_way": 3, "H_moves_Å": [2.02], "film's_change": {"furthest_move": "Zn by 1.12 Å", "move_over_0.5_Å": "5 Zn, 3 O and 1 In", "bonds_broken": "2 In–O and 5 Zn–O", "bonds_made": "1 In–O and 6 Zn–O"}, "saddle": {"its_unstable_mode_moves_most": "H", "hydrogen": [{"nearest_O_Å": 1.377, "next_O_Å": 2.6, "between_those_O_Å": 3.08, "nearest_O's_metals": "Zn at 1.95 Å (4 O), Zn at 2.05 Å (4 O), In at 2.42 Å (5 O)", "its_metals": "Zn at 1.77 Å (2 O), Zn at 2.04 Å (3 O), Zn at 2.18 Å (4 O)", "Bader_charge_e": 0.03}], "atoms_within_3.5_Å_of_the_moving_H_xyz": "H 0.00 0.00 0.00; O 0.72 0.95 -0.68; Zn 0.01 -1.54 0.87; Zn -2.02 -0.26 0.18; Zn 1.63 0.87 1.16; Zn -0.71 2.27 -0.56; In 0.19 -0.63 -2.43; O -1.80 -0.36 -1.84; O 0.91 0.08 2.80; O -2.45 1.56 0.57; O 1.83 -2.14 1.03; Zn -1.04 0.19 2.94; O 2.23 -1.06 -2.00; O 3.41 0.41 0.35", "imaginary_wavenumber_cm⁻¹": 1188}, "end": {"hydrogen_is": "a hydroxyl", "hydrogen": [{"nearest_O_Å": 0.973, "next_O_Å": 2.41, "between_those_O_Å": 2.93, "nearest_O's_metals": "Zn at 1.99 Å (4 O), Zn at 2.06 Å (4 O), In at 2.45 Å (6 O)", "Bader_charge_e": 0.52}], "trapped_electrons": {"of_the_highest_filled_level": "Zn with 2 O has 17% (and gains 0.59 e), Zn with 3 O has 13% (and gains 0.37 e)", "closest_of_those_metals": "Zn–Zn at 2.41 Å, against 2.95 in the perfect film"}}, "end_over_the_start_eV": {"r²SCAN": 0.44, "HSE06": 0.34, "DD-PBE0": 0.35, "HISS": 0.53, "HSE06, relaxed": 0.34}, "barrier_eV": {"r²SCAN": 0.98, "HSE06": 0.98, "DD-PBE0": 1.0, "HISS": 1.18, "HSE06, relaxed": 0.99}, "barrier's_range_across_methods": {"eV": 0.2, "percent_of_their_mean": 20}, "zero-point_change_eV": -0.08, "rates": {"100 °C": {"prefactor_THz": 260.0, "log10_of_the_rate_per_second": {"r²SCAN": 1.2, "HSE06": 1.1, "DD-PBE0": 1.0, "HISS": -1.5, "HSE06, relaxed": 1.0}, "range_in_decades": 2.8, "H's_rate_over_D's": 3.7}, "250 °C": {"prefactor_THz": 89.0, "log10_of_the_rate_per_second": {"r²SCAN": 4.5, "HSE06": 4.5, "DD-PBE0": 4.4, "HISS": 2.6, "HSE06, relaxed": 4.4}, "range_in_decades": 2.0, "H's_rate_over_D's": 2.2}, "400 °C": {"prefactor_THz": 58.0, "log10_of_the_rate_per_second": {"r²SCAN": 6.5, "HSE06": 6.4, "DD-PBE0": 6.3, "HISS": 4.9, "HSE06, relaxed": 6.3}, "range_in_decades": 1.5, "H's_rate_over_D's": 1.8}}}, {"hop": "H moves among the metals", "saddles_on_the_way": 4, "H_moves_Å": [2.3], "film's_change": {"furthest_move": "O by 1.95 Å", "move_over_0.5_Å": "1 O and 2 Zn", "bonds_broken": "1 In–O and 2 Zn–O", "bonds_made": "1 In–O and 5 Zn–O"}, "saddle": {"its_unstable_mode_moves_most": "O", "hydrogen": [{"nearest_O_Å": 2.25, "its_metals": "Zn at 1.62 Å (3 O), In at 2.01 Å (5 O), Zn at 2.04 Å (3 O)", "Bader_charge_e": -0.45}], "moving_O's_metals": "Zn at 1.87 Å (3 O), Zn at 1.88 Å (4 O), Zn at 1.92 Å (3 O)", "atoms_within_3.5_Å_of_the_moving_O_xyz": "O 0.00 0.00 0.00; Zn -1.37 0.09 1.27; Zn 1.52 0.71 -0.84; Zn 0.14 -1.76 -0.75; H -0.34 -1.20 -2.19; Zn -2.08 -0.28 -1.66; O -1.81 -1.74 1.39; O 2.28 1.84 0.62; O -1.71 1.87 1.78; O 1.98 -2.35 -0.56; O 1.04 1.05 -2.82; O -2.94 1.24 -0.81; Zn -0.33 2.26 -2.52; O -0.15 3.30 -0.84; In 1.79 1.41 2.65", "imaginary_wavenumber_cm⁻¹": 166}, "end": {"hydrogen_is": "H on metal", "hydrogen": [{"nearest_O_Å": 2.371, "its_metals": "Zn at 1.64 Å (3 O), In at 1.93 Å (5 O), Zn at 2.01 Å (4 O)", "Bader_charge_e": -0.46}]}, "end_over_the_start_eV": {"r²SCAN": 0.68, "HSE06": 0.73, "DD-PBE0": 0.74, "HISS": 0.89, "HSE06, relaxed": 0.71}, "barrier_eV": {"r²SCAN": 1.03, "HSE06": 1.1, "DD-PBE0": 1.11, "HISS": 1.26, "HSE06, relaxed": 1.08}, "barrier's_range_across_methods": {"eV": 0.23, "percent_of_their_mean": 21}, "zero-point_change_eV": -0.07, "rates": {"100 °C": {"prefactor_THz": 330.0, "log10_of_the_rate_per_second": {"r²SCAN": 0.6, "HSE06": -0.4, "DD-PBE0": -0.4, "HISS": -2.5, "HSE06, relaxed": -0.1}, "range_in_decades": 3.1, "H's_rate_over_D's": 1.1}, "250 °C": {"prefactor_THz": 270.0, "log10_of_the_rate_per_second": {"r²SCAN": 4.5, "HSE06": 3.8, "DD-PBE0": 3.8, "HISS": 2.3, "HSE06, relaxed": 4.0}, "range_in_decades": 2.2, "H's_rate_over_D's": 1.1}, "400 °C": {"prefactor_THz": 240.0, "log10_of_the_rate_per_second": {"r²SCAN": 6.7, "HSE06": 6.1, "DD-PBE0": 6.1, "HISS": 5.0, "HSE06, relaxed": 6.3}, "range_in_decades": 1.7, "H's_rate_over_D's": 1.0}}}]}], "note_on_the_runs": "A run of rough relaxations has up to four, with the time of all and the steps of the longest.", "run_times": ["rough r²SCAN relaxations of a search, in our DFT code, 25 runs (156 atoms): 407 to 1,071 s each on 4 vCPUs (AMD EPYC, Intel Xeon).", "rough r²SCAN bands, with their saddles and descents, in our DFT code, 18 runs (156 atoms): 110 to 1,849 s each on 8 vCPUs (AMD EPYC, Intel Xeon).", "rough r²SCAN bands, with their saddles and descents, in our DFT code, 37 runs (156 atoms): 145 to 3,399 s each on 4 vCPUs (AMD EPYC, Intel Xeon).", "r²SCAN saddle search and single point, in our DFT code, 4 runs (156 atoms): 576 to 1,017 s each on 8 vCPUs (Intel Xeon).", "single points in HSE06, DD-PBE0, HISS, with the search for lower states, in our DFT code, 6 runs (156 atoms): 37 to 92 s each on one H100.", "HSE06 saddle search and single point, in our DFT code, 3 runs (156 atoms): 26 to 32 s each on one H100.", "r²SCAN relaxation and single point, in our DFT code, 3 runs (156 atoms): 228 to 417 s each on 8 vCPUs (AMD EPYC, Intel Xeon).", "HSE06 relaxation and single point, in our DFT code, 3 runs (156 atoms): 22 to 25 s each on one H100.", "the whole cell's rough r²SCAN force constants, by finite differences, in our DFT code, 4 runs (156 atoms): 167 to 202 s each on one H100."]}